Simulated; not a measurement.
{"property": "nucleation of a metal on a surface: a small cluster, flat against heaped", "metal": "Ti", "atoms": 5, "substrate": "Pt(111)", "series": ["Ti clusters on Pt(111), by the number of atoms", "Clusters of 5 atoms on Pt(111), by the metal", "Clusters of 5 Ti atoms, by the substrate"], "slab": "The slab was cut from the bulk crystal, and its lowest 32 atoms are held. Its cell has 64 atoms.", "method": "Plane-wave PAW DFT, with a dipole correction, a 3×3 k-mesh and 0.15 eV of Gaussian smearing, from which the energies are extrapolated to none. r²SCAN+rVV10 (cutoff 570 eV) chose the structures. RPBE (420 eV) and PBEsol (420 eV) relaxed those again wherever they give a value, with no wider search. Each of these has its own lattice constant. In the DFT code each final energy had a search for lower electronic states with collinear spins, which doesn't try every magnetic order. There is no spin–orbit, zero-point or thermal term, and no vibrations were calculated. The free atom is in each method's lowest state, which needn't be the real atom's.", "search": "The learned potentials PET-MAD-S v1.6.0 and PET-OMat-S v1.0.0 (with D3) relaxed 220 random, grown and altered starts, and any that split or came within 4.3 Å of its periodic image was dropped. r²SCAN+rVV10 at 450 eV on a 2×2 k-mesh shifted off Γ began to relax 10 of their low structures, and went on with 6, of which 3 had the full settings. A potential also chose some of the relaxations' steps, but every structure here ends on DFT's own forces (at most 0.06 eV/Å, or 0.08 in the other relaxed methods).", "definitions": "A cluster is heaped if an atom sits on top of others, or stands over 1.2 Å above one and clearly further from the slab, so an upright one counts. Any other is called flat, and can be tilted, puckered or even three-dimensional. Either may be a saddle. One under which a bond of the slab has parted counts apart, as reacted. Reactions, alloying and defects weren't searched for. But for their difference, the energies are of the lower of flat and heaped, and a positive binding is a gain.", "known_errors": "This method missed our own marks against measurements. In r²SCAN+rVV10, dimers' binding on metals had a median error of 47% (0.09 eV; always guessing the measured median gives 34%), too strong in 6 of 14, with the right sign in 10 of 11 changes over 0.1 eV. Lone atoms' binding, nearly all on metals, had a median error of 26% (0.53 eV; always guessing the measured median gives 15%), too strong in 21 of 26, with the right sign in 48 of 62 changes over 0.1 eV. Whether the flat cluster of six is the lower gave the observed wetting in 50 of 59 pairs, and wrongly said 'wets' in 9 and 'does not wet' in 0, while guessing that metals alone are wetted gets 50. No nitride, silica or passivated face was among these. A search of twice the effort from another seed, on 25 random pairs of this sort, ended over 0.1 eV lower for 8 of 129 structures and as much higher for 1 (by at most 1.2 eV, or 11% of that one's binding against free atoms). It found 6 forms that the first hadn't, and missed 3. With a denser mesh (and a metal one layer thicker) or a wider sheet, the binding per atom of 12 clusters of four against free atoms moved by at most 0.09 eV (2%). Heaped less flat moved by at most 0.11 eV (10% of its mean size), but for one case whose new search missed the lowest heap, by 2.0 eV.", "doubts": ["Some of these results are doubtful; see the notes after them."], "energies_eV": {"heaped less flat, for the whole cluster (positive if flat is lower)": {"r²SCAN+rVV10": 1.87, "RPBE": 1.57, "PBEsol": 1.91}, "binding per atom, against lone adatoms": {"r²SCAN+rVV10": -0.87, "RPBE": -0.83, "PBEsol": -0.81}, "energy per atom over the bulk metal": {"r²SCAN+rVV10": -0.91, "RPBE": -0.68, "PBEsol": -0.72}, "binding per atom, against free atoms": {"r²SCAN+rVV10": 5.79, "RPBE": 5.49, "PBEsol": 6.55}}, "agreement_on_the_sign": {"heaped less flat, for the whole cluster (positive if flat is lower)": "all 3 methods agree", "binding per atom, against lone adatoms": "all 3 methods agree"}, "structures_in_r²SCAN+rVV10": {"surface_cell_ang": [[11.1, 0.0], [5.55, 9.62]], "flat": {"shape": "planar", "raised_atoms": 0, "distances_between_neighbours_ang": [2.96, 2.96, 2.97, 2.98, 3.02, 3.13, 3.13], "each_atom's_nearest_in_the_slab_ang": ["Pt 2.48, Pt 2.61, Pt 2.61", "Pt 2.33, Pt 2.48, Pt 2.55", "Pt 2.33, Pt 2.41, Pt 2.43", "Pt 2.33, Pt 2.48, Pt 2.56", "Pt 2.33, Pt 2.41, Pt 2.43"], "heights_over_the_clean_slab's_highest_atom_but_H_ang": [2.12, 1.89, 1.81, 1.89, 1.81], "largest_move_of_a_slab_atom_but_H_ang": 0.19, "bader_charge_e": 5.29, "atoms'_Hirshfeld_moments_muB": [-0.9, 0.5, -0.2, 0.5, -0.2], "moment_of_the_cell_muB": -1.9, "work_function_eV": 3.34, "binding_within_the_cluster_lifted_off_and_frozen_eV": 6.63, "binding_of_that_frozen_cluster_to_the_slab_eV": 22.3, "distance_to_its_periodic_image_ang": 5.2, "atoms_from_its_middle_ang": ["Ti 0.80 -0.46 0.22", "Ti -0.65 2.11 -0.01", "Ti 2.47 1.98 -0.09", "Ti -2.16 -0.50 -0.01", "Ti -0.46 -3.13 -0.10"], "nearest_slab_atoms_ang": ["Pt -0.42 -4.65 -1.86", "Pt 3.81 2.69 -1.86", "Pt -3.36 0.33 -1.83", "Pt -1.96 2.76 -1.83", "Pt 1.01 -2.17 -1.74", "Pt 2.39 0.22 -1.74", "Pt 0.94 2.77 -1.80", "Pt -1.92 -2.20 -1.81", "Pt -0.48 0.28 -1.78"]}, "heaped": {"shape": "three-dimensional", "raised_atoms": 1, "distances_between_neighbours_ang": [2.56, 2.57, 2.94, 2.95, 2.98, 3.04, 3.13, 3.13], "each_atom's_nearest_in_the_slab_ang": ["Pt 2.43, Pt 2.46, Pt 2.46", "Pt 2.43, Pt 2.48, Pt 2.53", "Pt 4.06", "Pt 2.43, Pt 2.48, Pt 2.53", "Pt 2.31, Pt 2.32, Pt 2.61"], "heights_over_the_clean_slab's_highest_atom_but_H_ang": [1.93, 1.91, 3.95, 1.91, 1.81], "largest_move_of_a_slab_atom_but_H_ang": 0.2, "bader_charge_e": 4.26, "atoms'_Hirshfeld_moments_muB": [0.4, 0.4, 1.9, 0.4, -0.1], "moment_of_the_cell_muB": 3.4, "work_function_eV": 3.47, "binding_within_the_cluster_lifted_off_and_frozen_eV": 8.17, "binding_of_that_frozen_cluster_to_the_slab_eV": 18.89, "distance_to_its_periodic_image_ang": 7.1, "atoms_from_its_middle_ang": ["Ti -2.17 1.25 -0.37", "Ti 0.78 1.30 -0.39", "Ti -0.27 0.15 1.65", "Ti -0.74 -1.33 -0.39", "Ti 2.39 -1.38 -0.49"], "nearest_slab_atoms_ang": ["Pt 2.03 -2.94 -2.17", "Pt 3.56 -0.29 -2.17", "Pt 2.14 2.10 -2.24", "Pt -0.75 -2.90 -2.24", "Pt -3.58 2.07 -2.17", "Pt -2.18 -0.41 -2.18", "Pt -0.73 2.10 -2.18", "Pt 0.73 -0.42 -2.25", "Pt 4.81 -2.78 -2.20"]}}, "lone_adatom": {"binding_against_the_free_atom_eV": {"r²SCAN+rVV10": 6.65, "RPBE": 6.32, "PBEsol": 7.36}, "in_r²SCAN+rVV10": {"each_atom's_nearest_in_the_slab_ang": ["Pt 2.33, Pt 2.33, Pt 2.33"], "heights_over_the_clean_slab's_highest_atom_but_H_ang": [1.64], "largest_move_of_a_slab_atom_but_H_ang": 0.16, "bader_charge_e": 1.46, "atoms'_Hirshfeld_moments_muB": [0.0], "moment_of_the_cell_muB": 0.0, "work_function_eV": 4.6}}, "free_atom's_unpaired_electrons": {"r²SCAN+rVV10": 4.0, "RPBE": 3.7, "PBEsol": 4.0}, "bulk_metal_cohesive_energy_eV": {"r²SCAN+rVV10": 4.88, "RPBE": 4.81, "PBEsol": 5.82}, "clean_slab_in_r²SCAN+rVV10": {"work_function_eV": 5.83}, "other_runs": "Those of the lone adatom, the clean slab and the other references are in this pair's record of two atoms, and each smaller cluster's in its own.", "notes_on_the_results": {"doubts": ["With 4 Ti, a flat structure that was about 2.4 eV lower on the rough settings didn't keep that form as it was relaxed further. So the heaped one that is left lies high, and the energies that would rest on it are left out.", "With 4 and 5 Ti a learned potential gave a lower structure that came too near its periodic image, such as an endless chain, so a larger cell may hold a lower and longer shape.", "With 3 Ti a reacted structure lies lower in r²SCAN+rVV10, so the intact ones that the energies use are only metastable.", "The program questioned the state or energy of the lone adatom in r²SCAN+rVV10 (unconfirmed_nonmagnetic_state), the flat cluster in r²SCAN+rVV10 (unconfirmed_state) and the clean slab in r²SCAN+rVV10 (unconfirmed_nonmagnetic_state)."]}, "run_times": ["search for a cluster's structures on the learned potential PET-MAD-S v1.6.0 (69 atoms): 1,067 s on 8 vCPUs (AMD EPYC).", "search for a cluster's structures on the learned potential PET-OMat-S v1.0.0 (69 atoms): 376 s on 8 vCPUs (Intel Xeon).", "r²SCAN+rVV10 points of a first look at a cluster (first steps chosen on PET-MAD-S v1.6.0, corrected to them), in the DFT code, 5 runs (69 atoms): 678 to 1,547 s each on 8 vCPUs (AMD EPYC 9755, Intel Xeon).", "r²SCAN+rVV10 points of a first look at a cluster (first steps chosen on PET-OMat-S v1.0.0, corrected to them), in the DFT code, 5 runs (69 atoms): 387 to 1,455 s each on 8 vCPUs (AMD EPYC, AMD EPYC 9755, Intel Xeon).", "r²SCAN+rVV10 points that relax a cluster (first steps chosen on PET-OMat-S v1.0.0, corrected to them), in the DFT code, 2 runs (69 atoms): 894 to 3,020 s each on 8 vCPUs (Intel Xeon).", "r²SCAN+rVV10 points that relax a cluster (first steps chosen on PET-MAD-S v1.6.0, corrected to them), in the DFT code, 2 runs (69 atoms): 2,343 to 3,272 s each on 8 vCPUs (AMD EPYC 9755).", "r²SCAN+rVV10 points that relax a cluster, with the search for lower states (first steps chosen on PET-OMat-S v1.0.0, corrected to them), in the DFT code, 3 runs (69 atoms): 3,343 to 6,860 s each on 16 vCPUs (Intel Xeon).", "RPBE points that relax a cluster, with the search for lower states (first steps chosen on PET-OMat-S v1.0.0, corrected to them), in the DFT code, 2 runs (69 atoms): 1,172 to 1,703 s each on 16 vCPUs (Intel Xeon).", "PBEsol points that relax a cluster, with the search for lower states (first steps chosen on PET-OMat-S v1.0.0, corrected to them), in the DFT code, 2 runs (69 atoms): 589 to 708 s each on 16 vCPUs (AMD EPYC, Intel Xeon).", "r²SCAN+rVV10 single points of a cluster lifted off its slab, with the search for lower states, in the DFT code, 2 runs (5 atoms): 2,029 to 2,839 s each on 8 vCPUs (Intel Xeon)."]}